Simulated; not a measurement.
{"series": "Adsorption of PH3 on bixbyite Y₂O₃(111)", "what_changes": "how the surface is ended", "about": "These values are gathered from the members' own records, and the series may have further members that aren't given here. A pair of members is compared in the methods that have both. The methods disagree on it if two put it in opposite orders, each by more than any stated margin, and it's otherwise too close to tell if one is within that margin. Signs are counted likewise. A percentage is null where the mean size is within the margin. Agreement between methods doesn't show that they're right.", "quantities": [{"quantity": "adsorption energy, in eV", "methods_and_checks": ["Plane-wave PAW DFT, with one adsorbate in a periodic slab's cell. A learned potential proposed the poses, r²SCAN+rVV10 relaxed the best, and the other functionals took its lowest structure, which they relaxed again on metals and left as it was elsewhere, so another form may be lower in them. Each value is for the lowest structure found in which the adsorbate stays whole, counted from the clean slab and the free adsorbate, and is negative for binding. A member that reacted in every start, or in effect in its lowest structure, is missing. Reactions weren't searched for and no barrier was calculated, so a member with no remark on a lower product may be only metastable too. Members can also differ in their cell, as each one's coverage shows, and unlike surfaces in their slab's thickness and in how fully they're ended."], "members": [{"member": "bare bixbyite Y₂O₃(111)", "note": "0.5 per nm²; P bonded to the surface's Y at 3.08 Å; its class is unchecked against measurements", "r²SCAN+rVV10": -0.65, "rev-vdW-DF2": -0.57, "RPBE-D3": -0.57, "HSE06-D3": -0.74, "ωB97M-V": -0.64}, {"member": "fluorinated bixbyite Y₂O₃(111), with 3.1 bridging F per nm²", "note": "0.5 per nm²; P bonded to the surface's Y at 3.08 Å; its class is unchecked against measurements", "r²SCAN+rVV10": -0.58, "rev-vdW-DF2": -0.53, "RPBE-D3": -0.55, "HSE06-D3": -0.72, "ωB97M-V": -0.58}, {"member": "fluorinated bixbyite Y₂O₃(111), with 9.3 F per nm²", "note": "0.5 per nm²; P bonded to the surface's Y at 3.05 Å; its class is unchecked against measurements", "r²SCAN+rVV10": -0.51, "rev-vdW-DF2": -0.44, "RPBE-D3": -0.39, "HSE06-D3": -0.57, "ωB97M-V": -0.49}, {"member": "hydroxylated bixbyite Y₂O₃(111), with 3.1 bridging OH per nm²", "note": "0.5 per nm²; P bonded to the surface's Y at 3.17 Å; its class is unchecked against measurements", "r²SCAN+rVV10": -0.48, "rev-vdW-DF2": -0.4, "RPBE-D3": -0.43, "HSE06-D3": -0.57, "ωB97M-V": -0.48}], "agreement": {"margin": 0.05, "all methods": {"on_each_member's_sign": {"agree": 4, "disagree": 0}, "on_each_pair's_order": {"agree": 4, "disagree": 0, "too_close_to_tell": 2}}, "rev-vdW-DF2 against r²SCAN+rVV10": {"on_each_member's_sign": {"agree": 4, "disagree": 0}, "on_each_pair's_order": {"agree": 4, "disagree": 0, "too_close_to_tell": 2}, "mean_difference": 0.07, "mean_absolute_difference_as_percent_of_the_mean_size": 12.6, "mean_absolute_difference_in_changes_between_members_as_percent_of_their_mean_size": 17.2}, "RPBE-D3 against r²SCAN+rVV10": {"on_each_member's_sign": {"agree": 4, "disagree": 0}, "on_each_pair's_order": {"agree": 4, "disagree": 0, "too_close_to_tell": 2}, "mean_difference": 0.07, "mean_absolute_difference_as_percent_of_the_mean_size": 12.6, "mean_absolute_difference_in_changes_between_members_as_percent_of_their_mean_size": 51.7}, "HSE06-D3 against r²SCAN+rVV10": {"on_each_member's_sign": {"agree": 4, "disagree": 0}, "on_each_pair's_order": {"agree": 4, "disagree": 0, "too_close_to_tell": 2}, "mean_difference": -0.095, "mean_absolute_difference_as_percent_of_the_mean_size": 17.1, "mean_absolute_difference_in_changes_between_members_as_percent_of_their_mean_size": 41.4}, "ωB97M-V against r²SCAN+rVV10": {"on_each_member's_sign": {"agree": 4, "disagree": 0}, "on_each_pair's_order": {"agree": 5, "disagree": 0, "too_close_to_tell": 1}, "mean_difference": 0.0075, "mean_absolute_difference_as_percent_of_the_mean_size": 1.4, "mean_absolute_difference_in_changes_between_members_as_percent_of_their_mean_size": 12.1}}}]}